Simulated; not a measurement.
{"property": "segregation of a dopant, solute or vacancy to a planar fault", "host": "Si", "host_structure": "diamond-cubic", "fault": "coherent twin boundary on (1 1 1)", "guest": "interstitial Pd, neutral", "series": ["Interstitials at the coherent twin boundary on (1 1 1) in diamond-cubic Si"], "definition": "A segregation energy is that of the cell with the guest at a site, less that with it at the reference, 9.0 Å from the fault's middle. A negative one means that the fault binds the guest. The record is for this charge alone, which needn't be the stable one.", "method": "r²SCAN in VASP 6.6.1, with plane waves and PAW, in a fixed periodic cell of 288 sites, in which the faults lie 19 Å apart and the guest 13.3 Å from its images. The learned potential PET-MAD, which knows no charge, relaxed 18 starts, in the empty spheres and bonds near the fault and far from it. r²SCAN relaxed every atom from 11 starts, among them the potential's lowest forms, shaken and without symmetry. It took the PAW files Si and Pd, and our own optimiser moved the atoms. Any Bader charges are critic2's, on VASP's grid, and any moments are within the PAW spheres. The plane waves had a cutoff of 350 eV, with Gaussian smearing of 0.01 eV, and energies are taken to zero width. The k-mesh was 2×2×1, shifted off Γ. Each final structure was run with and without spin, unless it had closed shells and a gap of over 0.4 eV, and the lower state kept. HSE06 and PBEsol repeated the main sites as single points on r²SCAN's structures, at 350 and 350 eV. The structures were scaled by 0.999 for PBEsol, which brings the pure host to that functional's own volume. HSE06 began from r²SCAN's spin, at the one k-point (¼, ¼, ¼) and with a coarser grid for the orbitals, and its energies add r²SCAN's change from those to its own mesh and grid. There is no spin–orbit coupling, and no vibration or temperature. Neighbours are listed out to 2.87 Å, or to 1.22 times the nearest one's distance if that is more. The clean fault's and the perfect crystal's values are from smaller cells, with their own meshes and cutoffs.", "known_errors": "No segregation energy has been checked against a measurement. Wider or longer cells moved ten guests' energies by 0.003 eV (3%) on average, and at most by 0.019. A search with about three times the starts, and harder shakes, changed one of 32 cases drawn at random by over 0.01 eV: an interstitial H, by 0.08. None of those guests had a lone pair. Any checks and tests that are quoted were made in another program, our DFT code, on like cells. On 33 cases in semiconductors, the two programs' segregation energies differed on average by 0.005 eV (2%) in r²SCAN and 0.004 (2%) in HSE06, and at most by 0.04 of 1.5 eV.", "segregation_energy_on_the_lowest_site_found_in_the_fault's_own_layers_eV": {"r2SCAN": -0.073, "HSE06": -0.059, "PBEsol": 0.009}, "agreement": "A method is within 0.01 of zero, so the sign is unsure. They span 0.082, or 174% of their mean size.", "sites": [{"height_ang": 0.0, "segregation_energy_eV": {"r2SCAN": 0.013}, "r2SCAN": {"neighbours_ang": "2 Si at 2.318, 2 Si at 2.526, 2 Si at 2.533, 2 Si at 2.540", "bader_charge_e": -0.7, "gap_on_a_mesh_that_misses_the_band_edges_eV": 0.95}}, {"height_ang": 0.0, "segregation_energy_eV": {"r2SCAN": 0.058}, "r2SCAN": {"neighbours_ang": "2 Si at 2.370, 4 Si at 2.400", "bader_charge_e": -0.8, "gap_on_a_mesh_that_misses_the_band_edges_eV": 0.91}}, {"height_ang": -1.09, "segregation_energy_eV": {"r2SCAN": -0.073, "HSE06": -0.059, "PBEsol": 0.009}, "r2SCAN": {"neighbours_ang": "3 Si at 2.368, 3 Si at 2.468", "bader_charge_e": -0.6, "gap_on_a_mesh_that_misses_the_band_edges_eV": 0.92}}, {"height_ang": -2.85, "segregation_energy_eV": {"r2SCAN": -0.005}, "r2SCAN": {"neighbours_ang": "1 Si at 2.408, 2 Si at 2.474, 1 Si at 2.480, 1 Si at 2.681, 1 Si at 2.687, 1 Si at 2.692, 1 Si at 2.798, 1 Si at 2.803, 1 Si at 2.810", "bader_charge_e": -0.4, "gap_on_a_mesh_that_misses_the_band_edges_eV": 1.01}}, {"height_ang": -3.71, "segregation_energy_eV": {"r2SCAN": -0.007}, "r2SCAN": {"neighbours_ang": "3 Si at 2.428, 1 Si at 2.563, 3 Si at 2.651, 3 Si at 2.843", "bader_charge_e": -0.4, "gap_on_a_mesh_that_misses_the_band_edges_eV": 1.01}}, {"height_ang": -9.04, "role": "the reference", "stands_at_eV": 0.0, "r2SCAN": {"neighbours_ang": "3 Si at 2.458, 1 Si at 2.461, 2 Si at 2.738, 3 Si at 2.742, 1 Si at 2.746", "bader_charge_e": -0.4, "gap_on_a_mesh_that_misses_the_band_edges_eV": 1.02}}], "relaxation_volume_at_the_reference_from_the_cell's_pressure_r2SCAN_ang3": 7.8, "clean_fault_r2SCAN": {"energy_mJ_per_m2": 19.0, "expansion_along_the_normal_ang": 0.017, "volume_for_each_site_ang3": 20.14}, "perfect_crystal_r2SCAN": {"space_group": "Fd-3m (227)", "unstrained_cell_to_which_the_indices_refer": {"a_ang": 5.44, "b_ang": 5.44, "c_ang": 5.44, "alpha": 90.0, "beta": 90.0, "gamma": 90.0}, "bulk_modulus_at_fixed_shape_and_sites_GPa": 98, "unstrained_gap_on_its_own_denser_mesh_eV": 0.78}, "structures_r2SCAN": {"about": "The atoms are those nearest the guest, in Å from it, with z along the fault's normal.", "cell_ang": [[11.54, -6.663, 0.0], [0.0, 13.325, 0.0], [0.0, 0.0, 37.723]], "at_a_height_of_-1.09_ang": ["Pd 0.000 0.000 0.000", "Si -2.048 -1.184 -0.093", "Si 0.000 2.366 -0.094", "Si 2.050 -1.184 -0.093", "Si 1.987 1.146 -0.909", "Si -1.987 1.147 -0.909", "Si 0.001 -2.296 -0.908", "Si 0.001 2.253 2.285", "Si -1.950 -1.128 2.285", "Si 1.953 -1.128 2.285", "Si -1.918 1.107 3.058", "Si 1.921 1.108 3.058", "Si 0.001 -2.217 3.058", "Si 1.934 1.115 -3.251", "Si -1.934 1.115 -3.251", "Si 0.000 -2.235 -3.251", "Si 0.000 -0.001 -4.010"], "at_the_reference": ["Pd 0.000 0.000 0.000", "Si -2.003 -1.158 0.825", "Si 0.005 0.001 -2.457", "Si 0.004 2.318 0.824", "Si 2.010 -1.157 0.823", "Si -1.934 -1.118 -1.580", "Si -1.932 1.120 1.588", "Si 0.005 2.240 -1.580", "Si 1.943 -1.118 -1.580", "Si 0.004 -2.236 1.588", "Si 1.941 1.119 1.588"]}, "run_times": ["r²SCAN relaxation of the perfect crystal, in VASP (2 atoms): 40 s on 16 vCPUs (AMD EPYC).", "r²SCAN relaxation of a fault, with single points of it and of the perfect crystal, in VASP (24 atoms): 175 s on 32 vCPUs (Intel Xeon).", "a search of a guest's sites and forms on the learned potential PET-MAD (288 atoms): 308 s on 16 vCPUs (AMD EPYC).", "r²SCAN runs of the wide cell without a guest, in VASP, 2 runs (288 atoms): 749 to 2,987 s each on 32 vCPUs (AMD EPYC, Intel Xeon).", "r²SCAN relaxation and single point of a guest at one site, in VASP, 11 runs (289 atoms): 5,003 to 14,939 s each on 32 vCPUs (AMD EPYC).", "HSE06 single points on r²SCAN's structures, in VASP, 2 runs (289 atoms): 2,646 to 2,999 s each on 32 vCPUs (AMD EPYC, Intel Xeon).", "PBEsol search for the perfect crystal's volume, in VASP (2 atoms): 10 s on 16 vCPUs (Intel Xeon).", "PBEsol single points on r²SCAN's structures, in VASP, 2 runs (289 atoms): 486 to 502 s each on 32 vCPUs (AMD EPYC)."]}